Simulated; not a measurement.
{"series": "Rh clusters on α-cristobalite SiO₂(101) with 2.4 OSiMe₃ and 2.4 OH per nm²", "what_changes": "the number of atoms", "about": "These values are gathered from the members' own records, and the series may have further members that aren't given here. A pair of members is compared in the methods that have both. The methods disagree on it if two put it in opposite orders, each by more than any stated margin, and it's otherwise too close to tell if one is within that margin. Signs are counted likewise. A percentage is null where the mean size is within the margin. Agreement between methods doesn't show that they're right.", "quantities": [{"quantity": "binding of the last atom, against a lone adatom, in eV", "methods_and_checks": ["Slab DFT in our DFT code, on the lowest flat and heaped clusters that a search with learned potentials and DFT found. Each semilocal method relaxed those, and any hybrid's or VASP's values are single points. A positive binding is a gain. One that breaks or much stretches a bond of the slab counts as reacted, and is used only where no other was found, or where most clusters react. A cluster is heaped if an atom sits on top of others, or stands over 1.2 Å above one and clearly further from the slab, so an upright one counts. Any other is called flat, and can be tilted, puckered or even three-dimensional. Either may be a saddle. This method missed our own marks against measurements. In r²SCAN+rVV10, dimers' binding on metals had a median error of 47% (0.09 eV; always guessing the measured median gives 34%), too strong in 6 of 14, with the right sign in 10 of 11 changes over 0.1 eV. Lone atoms' binding, nearly all on metals, had a median error of 26% (0.53 eV; always guessing the measured median gives 15%), too strong in 21 of 26, with the right sign in 48 of 62 changes over 0.1 eV. Whether the flat cluster of six is the lower gave the observed wetting in 50 of 59 pairs, and wrongly said 'wets' in 9 and 'does not wet' in 0, while guessing that metals alone are wetted gets 50. No nitride, silica or passivated face was among these. The search can miss a form's lowest cluster, and the slab, its mesh or a sheet's cell can be too small. A search of twice the effort from another seed, on 25 random pairs whose surface mostly stays intact, ended over 0.1 eV lower for 8 of 129 structures and as much higher for 1 (by at most 1.2 eV, or 11% of that one's binding against free atoms). It found 6 forms that the first hadn't, and missed 3. With a denser mesh (and a metal one layer thicker) or a wider sheet, the binding per atom of 12 clusters of four against free atoms moved by at most 0.09 eV (2%). Heaped less flat moved by at most 0.11 eV (10% of its mean size), but for one case whose new search missed the lowest heap, by 2.0 eV."], "members": [{"member": "2 atoms", "note": "A reacted structure lies 1.6 eV lower in r²SCAN+rVV10. Its own record lists doubts.", "r²SCAN+rVV10": 1.16, "rev-vdW-DF2": 1.44, "HSE06+D3(BJ)": 0.89}, {"member": "3 atoms", "note": "Its flat form's atoms differ in height by 1.0 Å, so that form isn't a level layer. A reacted structure lies 1.9 eV lower in r²SCAN+rVV10. Its own record lists doubts.", "r²SCAN+rVV10": 1.41, "rev-vdW-DF2": 1.52}, {"member": "4 atoms", "note": "Its flat form's atoms differ in height by 0.8 Å, so that form isn't a level layer. A reacted structure lies 1.4 eV lower in r²SCAN+rVV10. Its own record lists doubts.", "r²SCAN+rVV10": 2.15, "PBEsol": 2.68, "rev-vdW-DF2": 2.54}, {"member": "5 atoms", "note": "Its flat form's atoms differ in height by 1.6 Å, so that form isn't a level layer. A reacted structure lies 0.8 eV lower in r²SCAN+rVV10. Its own record lists doubts.", "r²SCAN+rVV10": 1.95, "PBEsol": 1.87, "rev-vdW-DF2": 2.13}, {"member": "6 atoms", "note": "In r²SCAN+rVV10 the lone adatom has sunk into the surface, while 3 of the 6 atoms of the cluster that the energies use lie over 1.5 Å higher. So its bindings against lone adatoms include the cost of bringing those up, and don't say how atoms bind when they meet on top of the surface. Its flat form's atoms differ in height by 1.5 Å, so that form isn't a level layer. A reacted structure lies 0.8 eV lower in r²SCAN+rVV10. Its own record lists doubts.", "r²SCAN+rVV10": 2.34, "PBEsol": 1.98, "rev-vdW-DF2": 2.29}], "agreement": {"margin": 0.05, "all methods": {"on_each_member's_sign": {"agree": 5, "disagree": 0}, "on_each_pair's_order": {"agree": 9, "disagree": 1}}, "rev-vdW-DF2 against r²SCAN+rVV10": {"on_each_member's_sign": {"agree": 5, "disagree": 0}, "on_each_pair's_order": {"agree": 9, "disagree": 1}, "mean_difference": 0.182, "mean_absolute_difference_as_percent_of_the_mean_size": 11.2, "mean_absolute_difference_in_changes_between_members_as_percent_of_their_mean_size": 33.9}, "PBEsol against r²SCAN+rVV10": {"on_each_member's_sign": {"agree": 3, "disagree": 0}, "on_each_pair's_order": {"agree": 2, "disagree": 1}, "mean_difference": 0.03, "mean_absolute_difference_as_percent_of_the_mean_size": 15.1, "mean_absolute_difference_in_changes_between_members_as_percent_of_their_mean_size": 228.2}}}, {"quantity": "energy per atom over the bulk metal, in eV", "methods_and_checks": ["Slab DFT in our DFT code, on the lowest flat and heaped clusters that a search with learned potentials and DFT found. Each semilocal method relaxed those, and any hybrid's or VASP's values are single points. A positive binding is a gain. One that breaks or much stretches a bond of the slab counts as reacted, and is used only where no other was found, or where most clusters react. A cluster is heaped if an atom sits on top of others, or stands over 1.2 Å above one and clearly further from the slab, so an upright one counts. Any other is called flat, and can be tilted, puckered or even three-dimensional. Either may be a saddle. This method missed our own marks against measurements. In r²SCAN+rVV10, dimers' binding on metals had a median error of 47% (0.09 eV; always guessing the measured median gives 34%), too strong in 6 of 14, with the right sign in 10 of 11 changes over 0.1 eV. Lone atoms' binding, nearly all on metals, had a median error of 26% (0.53 eV; always guessing the measured median gives 15%), too strong in 21 of 26, with the right sign in 48 of 62 changes over 0.1 eV. Whether the flat cluster of six is the lower gave the observed wetting in 50 of 59 pairs, and wrongly said 'wets' in 9 and 'does not wet' in 0, while guessing that metals alone are wetted gets 50. No nitride, silica or passivated face was among these. The search can miss a form's lowest cluster, and the slab, its mesh or a sheet's cell can be too small. A search of twice the effort from another seed, on 25 random pairs whose surface mostly stays intact, ended over 0.1 eV lower for 8 of 129 structures and as much higher for 1 (by at most 1.2 eV, or 11% of that one's binding against free atoms). It found 6 forms that the first hadn't, and missed 3. With a denser mesh (and a metal one layer thicker) or a wider sheet, the binding per atom of 12 clusters of four against free atoms moved by at most 0.09 eV (2%). Heaped less flat moved by at most 0.11 eV (10% of its mean size), but for one case whose new search missed the lowest heap, by 2.0 eV."], "members": [{"member": "2 atoms", "note": "A reacted structure lies 1.6 eV lower in r²SCAN+rVV10. Its own record lists doubts.", "r²SCAN+rVV10": 3.45, "rev-vdW-DF2": 3.49}, {"member": "3 atoms", "note": "Its flat form's atoms differ in height by 1.0 Å, so that form isn't a level layer. A reacted structure lies 1.9 eV lower in r²SCAN+rVV10. Its own record lists doubts.", "r²SCAN+rVV10": 3.17, "PBEsol": 3.39, "rev-vdW-DF2": 3.23}, {"member": "4 atoms", "note": "Its flat form's atoms differ in height by 0.8 Å, so that form isn't a level layer. A reacted structure lies 1.4 eV lower in r²SCAN+rVV10. Its own record lists doubts.", "r²SCAN+rVV10": 2.85, "PBEsol": 2.91, "rev-vdW-DF2": 2.84}, {"member": "5 atoms", "note": "Its flat form's atoms differ in height by 1.6 Å, so that form isn't a level layer. A reacted structure lies 0.8 eV lower in r²SCAN+rVV10. Its own record lists doubts.", "r²SCAN+rVV10": 2.69, "PBEsol": 2.77, "rev-vdW-DF2": 2.69}, {"member": "6 atoms", "note": "Its flat form's atoms differ in height by 1.5 Å, so that form isn't a level layer. A reacted structure lies 0.8 eV lower in r²SCAN+rVV10. Its own record lists doubts.", "r²SCAN+rVV10": 2.53, "PBEsol": 2.67, "rev-vdW-DF2": 2.56}], "agreement": {"margin": 0.04, "all methods": {"on_each_member's_sign": {"agree": 5, "disagree": 0}, "on_each_pair's_order": {"agree": 10, "disagree": 0}}, "rev-vdW-DF2 against r²SCAN+rVV10": {"on_each_member's_sign": {"agree": 5, "disagree": 0}, "on_each_pair's_order": {"agree": 10, "disagree": 0}, "mean_difference": 0.024, "mean_absolute_difference_as_percent_of_the_mean_size": 1.0, "mean_absolute_difference_in_changes_between_members_as_percent_of_their_mean_size": 7.8}, "PBEsol against r²SCAN+rVV10": {"on_each_member's_sign": {"agree": 4, "disagree": 0}, "on_each_pair's_order": {"agree": 6, "disagree": 0}, "mean_difference": 0.125, "mean_absolute_difference_as_percent_of_the_mean_size": 4.4, "mean_absolute_difference_in_changes_between_members_as_percent_of_their_mean_size": 26.0}}}, {"quantity": "heaped less flat, for the whole cluster (positive if flat is lower), in eV", "methods_and_checks": ["Slab DFT in our DFT code, on the lowest flat and heaped clusters that a search with learned potentials and DFT found. Each semilocal method relaxed those, and any hybrid's or VASP's values are single points. A positive binding is a gain. One that breaks or much stretches a bond of the slab counts as reacted, and is used only where no other was found, or where most clusters react. A cluster is heaped if an atom sits on top of others, or stands over 1.2 Å above one and clearly further from the slab, so an upright one counts. Any other is called flat, and can be tilted, puckered or even three-dimensional. Either may be a saddle. This method missed our own marks against measurements. In r²SCAN+rVV10, dimers' binding on metals had a median error of 47% (0.09 eV; always guessing the measured median gives 34%), too strong in 6 of 14, with the right sign in 10 of 11 changes over 0.1 eV. Lone atoms' binding, nearly all on metals, had a median error of 26% (0.53 eV; always guessing the measured median gives 15%), too strong in 21 of 26, with the right sign in 48 of 62 changes over 0.1 eV. Whether the flat cluster of six is the lower gave the observed wetting in 50 of 59 pairs, and wrongly said 'wets' in 9 and 'does not wet' in 0, while guessing that metals alone are wetted gets 50. No nitride, silica or passivated face was among these. The search can miss a form's lowest cluster, and the slab, its mesh or a sheet's cell can be too small. A search of twice the effort from another seed, on 25 random pairs whose surface mostly stays intact, ended over 0.1 eV lower for 8 of 129 structures and as much higher for 1 (by at most 1.2 eV, or 11% of that one's binding against free atoms). It found 6 forms that the first hadn't, and missed 3. With a denser mesh (and a metal one layer thicker) or a wider sheet, the binding per atom of 12 clusters of four against free atoms moved by at most 0.09 eV (2%). Heaped less flat moved by at most 0.11 eV (10% of its mean size), but for one case whose new search missed the lowest heap, by 2.0 eV."], "members": [{"member": "3 atoms", "note": "Its flat form's atoms differ in height by 1.0 Å, so that form isn't a level layer. A reacted structure lies 1.9 eV lower in r²SCAN+rVV10. Its own record lists doubts.", "r²SCAN+rVV10": 0.15, "rev-vdW-DF2": 0.1}, {"member": "4 atoms", "note": "Its flat form's atoms differ in height by 0.8 Å, so that form isn't a level layer. A reacted structure lies 1.4 eV lower in r²SCAN+rVV10. Its own record lists doubts.", "r²SCAN+rVV10": -0.53, "PBEsol": -0.86, "rev-vdW-DF2": -0.69, "HSE06+D3(BJ)": -0.91}, {"member": "5 atoms", "note": "Its flat form's atoms differ in height by 1.6 Å, so that form isn't a level layer. A reacted structure lies 0.8 eV lower in r²SCAN+rVV10. Its own record lists doubts.", "r²SCAN+rVV10": -1.42, "PBEsol": -0.92, "rev-vdW-DF2": -1.32}, {"member": "6 atoms", "note": "Its flat form's atoms differ in height by 1.5 Å, so that form isn't a level layer. A reacted structure lies 0.8 eV lower in r²SCAN+rVV10. Its own record lists doubts.", "r²SCAN+rVV10": -1.85, "HSE06+D3(BJ)": -2.2}], "agreement": {"margin": 0.05, "all methods": {"on_each_member's_sign": {"agree": 4, "disagree": 0}, "on_each_pair's_order": {"agree": 4, "disagree": 0}}, "rev-vdW-DF2 against r²SCAN+rVV10": {"on_each_member's_sign": {"agree": 3, "disagree": 0}, "on_each_pair's_order": {"agree": 3, "disagree": 0}, "mean_difference": -0.0367, "mean_absolute_difference_as_percent_of_the_mean_size": 14.8, "mean_absolute_difference_in_changes_between_members_as_percent_of_their_mean_size": 16.6}, "PBEsol against r²SCAN+rVV10": {"on_each_member's_sign": {"agree": 2, "disagree": 0}, "on_each_pair's_order": {"agree": 1, "disagree": 0}, "mean_difference": 0.085, "mean_absolute_difference_as_percent_of_the_mean_size": 42.6, "mean_absolute_difference_in_changes_between_members_as_percent_of_their_mean_size": 93.3}, "HSE06+D3(BJ) against r²SCAN+rVV10": {"on_each_member's_sign": {"agree": 2, "disagree": 0}, "on_each_pair's_order": {"agree": 1, "disagree": 0}, "mean_difference": -0.365, "mean_absolute_difference_as_percent_of_the_mean_size": 30.7, "mean_absolute_difference_in_changes_between_members_as_percent_of_their_mean_size": 2.3}}}]}